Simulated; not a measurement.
{"property": "how strain changes a point defect's energies", "host": "wurtzite GaN", "formula": "GaN", "defect": "Hf on a site of Ga", "symbol": "Hf_Ga", "method": "Plane-wave PAW DFT, in a supercell of 156 sites with one k-point away from Γ, Gaussian smearing of 0.01 eV and no symmetry, at 0 K and without vibrations, dispersion or spin–orbit coupling. Each charge starts from its own lowest site, structure and spin, which a search of many sites, rebonded shapes and random moves had found in r²SCAN and HSE06, without strain and with an older build. HSE06 relaxed the atoms to 0.005 eV/Å without strain, and to 0.01 at each strain of the series. DD-r²SCAN and r²SCAN each moved the atoms again, without strain. Each method has its own lattice and elastic constants, and its cutoff's middle is 510 eV in HSE06, 570 eV in DD-r²SCAN and 570 eV in r²SCAN. DD-r²SCAN is a dielectric-dependent global hybrid on r²SCAN, whose 18.4% of exact exchange is the inverse of r²SCAN's optical permittivity. G₀W₀ gives only the slope of the host's gap, on r²SCAN's orbitals and lattice and among 6×6×2 k-points, and warned that its gap or screening isn't converged. Each relaxed cell was searched for lower electronic states. A strained one starts from the unstrained structure and magnetic order, so another form may come lower under strain. Dipoles come from the stress less the perfect supercell's, averaged over the defect's own symmetry. Charged formation energies have Kumagai and Oba's correction, with r²SCAN's static permittivity and its slope in the strain. Their dipoles take the band edge's own slope, in place of the program's estimated offset.", "known_error": "Against measurements, and as a share of their mean size, HSE06 missed the volumes of 12 dopants in Si, Ge, GaAs and diamond by 20% on average, the pressure shifts of 16 levels in Si, Ge, GaAs and InP by 19%, and the traceless dipoles of 6 defects in Si and diamond by 26%, with every clear sign right. Most of those levels' shifts are largely the band's own. No other host was checked, and so no oxide or nitride.", "definitions": "Strain and stress are positive in tension. The conventional cell's a lies along x and its b in the plane of x and y, and tensors are listed as xx, yy, zz, yz, xz and xy. The elastic dipole is minus the formation energy's slope in the strain, with the atoms' chemical potentials fixed. The relaxation volume is that energy's slope in the pressure, where 1 Å³ is 6.24 meV/GPa. It's the crystal's change of volume at a fixed number of sites. An atom's listed neighbours are only its nearest, and may leave out bonds that are over about a tenth longer. A charged defect's values depend on where its electrons go, and have the Fermi level tied to the valence band's top unless they name the conduction band. Where a strain splits either edge, dipoles and slopes take its mean, while the series takes the highest valence state and the lowest conduction one. Under biaxial strain the crystal is a film on the named plane with a free face, and under uniaxial stress a bar along the named direction with free sides, both by linear elasticity. The values hold only for the printed form and its copies under the host's symmetry. Any form on an unlike site or along an unlike bond (basal instead of along c, or the reverse) wasn't strained, though it can lie close in energy and have slopes of the other sign.", "notes": [], "host_crystal": {"space_group": "P6_3mc", "a_b_c_Å": {"HSE06": [3.185, 3.185, 5.178], "DD-r²SCAN": [3.171, 3.171, 5.157], "r²SCAN": [3.184, 3.184, 5.184]}, "volume_per_atom_Å3": {"HSE06": 11.37, "DD-r²SCAN": 11.23, "r²SCAN": 11.38}, "bulk_modulus_GPa": {"HSE06": 199, "DD-r²SCAN": 209, "r²SCAN": 196}, "elastic_constants_in_HSE06_GPa": {"C11": 368, "C12": 134, "C13": 96, "C33": 402, "C44": 101, "C66": 117}, "band_gap_eV": {"HSE06": 3.22, "DD-r²SCAN": 3.81, "r²SCAN": 2.37}, "gap_under_pressure_meV_per_GPa": {"HSE06": 38.6, "DD-r²SCAN": 37.6, "r²SCAN": 35.7, "G₀W₀": 46.2}, "dipole_to_add_per_unit_charge_for_the_conduction_band_in_HSE06_eV": [5.9, 5.9, 11.2, 0.0, 0.0, 0.0]}, "states": [{"charge": 1, "net_spin_μB": 0, "structure_in_HSE06": {"point_group_within_0.1_Å": "3m", "in_words": "One Hf has 4 N at 2.03 to 2.04 Å, and lies on a site of Ga, which in the perfect crystal has 4 neighbours at a mean 1.95 Å.", "nearest_atoms_Å": ["Hf 0.00 0.00 0.00", "N 1.68 -0.97 -0.62", "N 0.00 1.94 -0.62", "N -1.68 -0.97 -0.62", "N 0.00 0.00 2.04"]}, "Bader_charges_and_volumes_in_HSE06": "Hf +2.40 e and 11.6 Å³; the perfect host's Ga +1.69 e and 9.1 Å³; the perfect host's N -1.69 e and 13.7 Å³", "elastic_dipole_eV": {"HSE06": [11.1, 11.1, 4.9, 0.0, 0.0, 0.0], "DD-r²SCAN": [11.7, 11.7, 5.2, 0.0, 0.0, 0.0], "r²SCAN": [11.1, 11.1, 4.9, 0.0, 0.0, 0.0]}, "relaxation_volume_Å3": {"HSE06": 7.2, "DD-r²SCAN": 7.3, "r²SCAN": 7.4}, "relaxation_volume_with_the_Fermi_level_at_the_conduction_band_Å3": {"HSE06": 13.4, "DD-r²SCAN": 13.3, "r²SCAN": 13.1}, "slopes_of_the_formation_energy": {"meV_per_%_of_biaxial_strain": {"(0 0 1)": {"HSE06": -198, "DD-r²SCAN": -208, "r²SCAN": -199}}, "meV_per_%_of_strain_under_uniaxial_stress": {"[1 0 0]": {"HSE06": -67, "DD-r²SCAN": -70, "r²SCAN": -67}}}}], "agreement_of_the_methods": "Each of the defect's volumes and slopes has 3 methods. Of the 4 that aren't close to zero, they agree on every sign, and their range is a median 3% of the largest size.", "series_in_HSE06": {"hydrostatic_pressure": {"volume_change_%": [-1.5, 0.0, 1.5], "pressure_GPa": [3.09, 0.0, -2.88], "band_gap_eV": [3.341, 3.225, 3.11], "charge_+1": {"change_in_formation_energy_meV": [137, 0, -131], "the_same_at_the_conduction_band_meV": [253, 0, -246], "mean_distance_from_Hf_to_its_4_nearest_N_Å": [2.029, 2.035, 2.042]}}, "biaxial_strain_on_(0 0 1)": {"strain_%": [-2.0, -1.0, 0.0, 1.0, 2.0], "stress_GPa": [-9.77, -4.71, 0.0, 4.37, 8.4], "volume_change_per_unit_strain": 1.52, "band_gap_eV": [3.321, 3.282, 3.225, 3.094, 2.944], "rise_of_the_valence_top_beyond_its_mean_slope_meV": [15, 4, 0, 62, 137], "charge_+1": {"change_in_formation_energy_meV": [400, 199, 0, -138, -265], "the_same_at_the_conduction_band_meV": [496, 256, 0, -269, -546], "mean_distance_from_Hf_to_its_4_nearest_N_Å": [2.02, 2.028, 2.035, 2.043, 2.052]}}, "uniaxial_stress_along_[1 0 0]": {"strain_%": [-1.0, 0.0, 1.0], "stress_GPa": [-3.15, 0.0, 3.02], "volume_change_per_unit_strain": 0.52, "band_gap_eV": [3.206, 3.225, 3.166], "rise_of_the_valence_top_beyond_its_mean_slope_meV": [39, 0, 36], "charge_+1": {"change_in_formation_energy_meV": [105, 0, -34], "the_same_at_the_conduction_band_meV": [86, 0, -93], "mean_distance_from_Hf_to_its_4_nearest_N_Å": [2.033, 2.035, 2.038]}}}, "run_times": ["HSE06 relaxation and search for lower states of the perfect supercell, in the DFT code (156 atoms): 30 s on one H200.", "HSE06 relaxation and search for lower states, in the DFT code (156 atoms): 33 s on one H200.", "HSE06 relaxations and searches for lower states under strain of the perfect supercell, in the DFT code, 3 runs (156 atoms): 46 to 88 s each on one H200.", "HSE06 relaxations and searches for lower states under strain, in the DFT code (156 atoms): 172 s on one H200.", "DD-r²SCAN relaxation and search for lower states of the perfect supercell, in the DFT code (156 atoms): 40 s on one H200.", "DD-r²SCAN relaxation and search for lower states, in the DFT code (156 atoms): 40 s on one H200.", "r²SCAN relaxation and search for lower states of the perfect supercell, in the DFT code (156 atoms): 181 s on 8 vCPUs (AMD EPYC).", "r²SCAN relaxation and search for lower states, in the DFT code (156 atoms): 171 s on 8 vCPUs (AMD EPYC)."]}